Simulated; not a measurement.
{"reaction": "Ru(cymene) + HBr → RuH(cymene)Br", "what": "Oxidative addition in the gas: the metal inserts into the Br–H bond of HBr.", "abbreviations": {"cymene": "p-cymene, C10H14"}, "about": "One reaction of two uncharged molecules in the gas. The first is a precursor for atomic layer or chemical vapour deposition, a fragment of one or the product of its earlier exchanges, and the other a co-reactant, etchant, by-product or radical that it may meet. Such reactions run where doses overlap, and are only analogues of those on a surface. The reaction was listed by rule, so the same pair may react faster in another way, and its molecules may never have been made. Each is taken as a monomer, though some, such as BH3 and many of Al's, dimerise. Formulas show which atoms are joined, and no multiple bonds.", "method": {"program": "PySCF 2.15.1, in Gaussian basis sets with density fitting. Elements beyond Kr have scalar-relativistic core potentials, and lighter ones no relativity.", "search": "The learned potential OrbMol-v2 searched each molecule's shapes, conformers and spins. It sought the path from random guesses with the bonds half made, and by drawing the free molecules together, and followed each saddle down on both sides. Isomers of one complex are taken to interconvert freely.", "structures": "The lowest few forms of each molecule and the lowest path's saddles were relaxed in ωB97X-D3(BJ), in def2-TZVP with def2-SVP on C and H. So were that path's intermediates, and the reactants' complex and the deepest one where the potential binds them by over 34 kJ/mol, in one whole spin. That functional also gave the harmonic vibrations (by finite differences), the dipoles, the Mayer bond orders and the Hirshfeld charges, whose free atoms are spherical, spin-restricted Hartree–Fock ones. A structure that is marked as repeated is ωB97X-V's instead, as are its vibrations.", "energies": "Single points on those structures in def2-TZVPD, with no counterpoise correction. ωB97M-V is the main method, and each molecule has the spin that is lowest in it. Open shells are unrestricted, and so is a singlet saddle, pair's complex or molecule with a partly filled d shell, where ωB97X-D3(BJ) finds that lower. Those states were tested for stability only in that functional, from which the others start. The d⁰ molecules of Cr, Ru and Os were tested too, unless a doubt says otherwise, but are taken as open shells only where all four functionals prefer that by 8 kJ/mol or more, since exact exchange favours it. Other singlet molecules are restricted and untested. r²SCAN has no exact exchange, and usually puts barriers too low. Spin–orbit coupling is left out, but for the levels of free O, OH and halogen atoms, which are from separate first-order PBE0 runs in our DFT code.", "thermal_terms": "Ideal gases at 1 bar, of rigid rotors with unscaled harmonic vibrations, each in one conformer. The entropy of modes under about 100 cm⁻¹ is damped by Grimme's formula. All the methods share these terms.", "rates": "Transition-state theory from the free reactants over each saddle, with Eckart's tunnelling. That is in series with their meeting, as hard spheres 5 Å across, and with the products' parting, by detailed balance with such a meeting (or for a single product, with its falling apart at kT/h). They're forward rates, in the limit of high pressure, with any complex in a steady state. An error of 10 kJ/mol changes one eightfold at 300 °C. The shared entropies' error can be tenfold too, and isn't in the spread."}, "known_errors": ["Against measurements on small molecules, ωB97M-V missed three of our five marks. Its reaction enthalpies are off by 7 kJ/mol on average (8%) in 27 cases with no transition metal, which passed, and by 20 (24%) in 14 with one, which missed. Its 16 rates of abstraction are off threefold on average, which passed. Its 12 other rates are off twentyfold, and their changes between like cases by 106%, which missed. The worst are its only two of transition metals: Ti(NMe2)4 with NH3 is ten million times too slow, for no known reason, and Fe(CO)4 with H2, which changes spin, 20,000 times too fast. Its 20 activation energies are off by 7 kJ/mol (42%), which missed. In that order CCSD(T), which lacks that Ti case, is off by 6%, 16%, elevenfold, eightfold and 21%. Four more cases have no calculated rate. Nearly all the rates are of silanes and germanes, and none is of Mo, W, Ru, Rh or Ir, nor of an exchange between centres, a silylation, an addition to an oxo or a transfer of O.", "In 47 random cases with a rate, most of them small, a separate search from other random starts gave one over ten times higher in 1 (2%), by 300,000 times, and over ten times lower in 2.", "DFT refines only the potential's lowest saddle for a stage, unless that fails. "], "molecules": {"Ru(cymene)": {"repeated": "So it was repeated in ωB97X-V, which gave any structure and vibrations here. ", "spin": "triplet", "other_spins_over_it_kJ_mol": {"singlet, as one determinant that mixes spins (⟨S²⟩ is 1.01 in ωB97M-V), so the pure spin's gap can be twice this": {"ωB97M-V": 33.0, "PW6B95-D3(BJ)": 28.9, "PBE0-D3(BJ)": 31.7, "r²SCAN-D4": 36.2}}, "charges_e": ["Ru +0.19"], "dipole_D": 0.45, "symmetry_number": 1}, "HBr": {"spin": "singlet", "reacting_bonds": ["Br–H 1.42 Å, order 0.99"], "charges_e": ["Br -0.10"], "dipole_D": 0.95, "symmetry_number": 1}, "RuH(cymene)Br": {"spin": "singlet", "reacting_bonds": ["Ru–Br 2.41 Å, order 0.90", "Ru–H 1.60 Å, order 0.92"], "charges_e": ["Ru +0.29"], "dipole_D": 6.65, "symmetry_number": 1}}, "the_parted_bond_in_the_product": "Br–H 2.85 Å, order 0.00", "reaction_enthalpy_at_298_K_kJ_mol": {"ωB97M-V": -258.2, "PW6B95-D3(BJ)": -260.8, "PBE0-D3(BJ)": -263.6, "r²SCAN-D4": -289.3, "range": "31.1 kJ/mol, 12% of their mean size", "signs": "agree"}, "of_which_zero_point_kJ_mol": 14.5, "reaction_entropy_at_298_K_J_mol_K": -161.0, "ωB97M-V_reaction_free_energy_at_1_bar_kJ_mol": {"100 °C": -197.6, "200 °C": -180.7, "300 °C": -163.7, "400 °C": -146.7}, "paths": [{"whole_spin": "singlet", "tries": 88, "path": "The lowest found. A lower one may exist.", "stages": [{"saddle_between": "the reactants' complex and the product, by descents in DFT", "imaginary_mode_cm-1": "539i", "enthalpy_over_the_free_reactants_at_298_K_kJ_mol": {"ωB97M-V": -20.0, "PW6B95-D3(BJ)": -21.7, "PBE0-D3(BJ)": -25.3, "r²SCAN-D4": -33.7, "range": "13.7 kJ/mol, 54% of their mean size", "signs": "agree"}, "of_which_zero_point_kJ_mol": 2.1, "entropy_at_298_K_J_mol_K": -135.5, "parting": ["Br–H 1.44 Å, order 0.91"], "forming": ["Ru–Br 2.60 Å, order 0.40", "Ru–H 2.62 Å, order 0.05"], "charge_on_the_first_reactants_atoms_e": -0.12, "spin_on_them": -0.02, "structure_Å": "Ru 0.00 0.00 0.00; C -0.10 1.63 -2.98; H -1.19 1.77 -2.93; H 0.38 2.55 -2.60; H 0.18 1.51 -4.03; C 0.32 0.43 -2.16; C -0.55 -0.70 -2.05; H -1.52 -0.69 -2.55; C -0.18 -1.81 -1.25; H -0.86 -2.66 -1.16; C 1.06 -1.83 -0.54; C 1.45 -3.04 0.29; H 0.51 -3.58 0.50; C 2.09 -2.68 1.63; H 2.25 -3.58 2.24; H 3.07 -2.20 1.49; H 1.45 -1.98 2.19; C 2.35 -3.97 -0.53; H 1.87 -4.27 -1.48; H 2.59 -4.89 0.03; H 3.30 -3.47 -0.78; C 1.94 -0.71 -0.69; H 2.90 -0.70 -0.17; C 1.58 0.41 -1.50; H 2.26 1.26 -1.59; Br -1.52 1.88 0.96; H -0.18 2.27 1.29"}]}, {"whole_spin": "triplet", "tries": 88, "path": "The lowest found. A lower one may exist.", "stages": [{"no_barrier": "On the potential the free reactants can fall together into the product with no barrier. ωB97X-D3(BJ) single points at 22 places on that approach, from +3 to -217 kJ/mol over those molecules in their lowest spins, show none over 4 kJ/mol, though one between two of them wouldn't show, and that functional and basis tend to bind more than ωB97M-V does."}], "lowest_complexes_found": [{"what": "the reactants' complex", "enthalpy_over_the_free_reactants_at_298_K_kJ_mol": {"ωB97M-V": -56.0, "PW6B95-D3(BJ)": -56.0, "PBE0-D3(BJ)": -62.3, "r²SCAN-D4": -71.7, "range": "15.7 kJ/mol, 26% of their mean size", "signs": "agree"}, "entropy_at_298_K_J_mol_K": -129.2, "parting": ["Br–H 1.43 Å, order 0.93"], "forming": ["Ru–Br 2.54 Å, order 0.44", "Ru–H 3.30 Å, order 0.00"], "charge_on_the_first_reactants_atoms_e": -0.13, "spin_on_them": 1.91}]}], "rates": {"whole_spin": "triplet", "no_saddle": "The methods enter only by the reaction's free energy, so their agreement says nothing of the rate's error.", "°C": [100, 200, 300, 400], "log10_rate_constant_cm3_per_molecule_and_s": {"hard spheres": [-9.5, -9.5, -9.5, -9.4]}, "ωB97M-V_log10_chance_per_collision": [0.0, 0.0, 0.0, 0.0], "ωB97M-V_limited_at_300_°C_by": "the reactants' meeting, so this is only a ceiling, and the need to line up can make the real rate far lower"}, "doubts": ["A single product has to lose its energy in collisions, so at a reactor's low pressure the rate can be far lower, or the product may fall apart in another way.", "Some of these results are doubtful; see the notes after them."], "notes_on_the_results": {"doubts": ["The singlet saddle mixes spins (⟨S²⟩ is 0.96 in ωB97M-V, for 0), so one determinant describes it poorly, and nothing was projected out.", "The rate is the triplet path's, which the products in their lowest spins can reach only by a change of spin. That crossing wasn't calculated, and can make it far slower, unless they can first form in that spin at little cost."]}, "run_times": ["search over shapes, conformers and spins, with the learned potential OrbMol-v2, 2 runs (25 to 27 atoms): 146 to 196 s each on 16 vCPUs (AMD EPYC).", "ωB97X-D3(BJ) relaxations and vibrations, and single points in four functionals, in PySCF, 2 runs (25 to 27 atoms): 4,987 to 5,033 s each on 16 vCPUs (AMD EPYC).", "search over shapes, conformers and spins, with the learned potential OrbMol-v2 (2 atoms): 14 s on 4 vCPUs (AMD EPYC).", "ωB97X-D3(BJ) relaxations and vibrations, and single points in four functionals, in PySCF (2 atoms): 10 s on 4 vCPUs (AMD EPYC).", "search for a reaction's path, with the learned potential OrbMol-v2, 2 runs (27 atoms): 640 to 1,178 s each on 16 vCPUs (AMD EPYC).", "ωB97X-D3(BJ) single points along a path, and a saddle search from its top, in PySCF (27 atoms): 11,976 s on 16 vCPUs (AMD EPYC).", "ωB97X-D3(BJ) single points along a path, in PySCF (27 atoms): 2,309 s on 16 vCPUs (AMD EPYC).", "ωB97X-D3(BJ) relaxation of a complex, its vibrations, and single points in four functionals, in PySCF (27 atoms): 4,103 s on 16 vCPUs (Intel Xeon).", "ωB97X-V relaxations and vibrations, and single points in four functionals, in PySCF (25 atoms): 3,333 s on 32 vCPUs (Intel Xeon)."]}